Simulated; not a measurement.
{"formula": "Y2Pd2O5", "space_group": "P4_2/m", "property": "elastic stiffness", "method": {"name": "r²SCAN, from the stresses under strains of about 1% with the atoms relaxed, at 0 K", "program": "dft", "known_error": "In our tests of r²SCAN on semiconductors and insulators without moments, the bulk modulus was typically 6% from the measured one (167 crystals), and the shear modulus 4%, mostly too high (57)."}, "notes": ["The constants are the independent ones, in Voigt's notation, with x along a and y in the plane of a and b.", "The first three moduli are a polycrystal's, as Hill's means of Reuss's and Voigt's bounds, and they give the sound speeds and the Debye temperature. The hydrostatic bulk modulus is a single crystal's, in the limit of zero pressure. The minimum conductivity is Cahill's estimate of what vibrations alone would carry in the same solid fully disordered, at high temperature, and isn't the crystal's.", "An elastically stable crystal can still have unstable vibrations.", "The remaining notes are on the crystal's structure and ground state.", "In our tests on compounds of Rh, Ir, Pd, Pt or Au with oxygen or a halogen, the gap in r²SCAN was typically 30 to 50% narrower than HSE06's, which may itself be too wide."], "caution": "Some of these results are doubtful; see the notes after them.", "structure": {"cell": {"a": 6.405, "c": 5.465}, "sites": [["Y", "4j", 0.1028, 0.2557, 0], ["Pd", "4j", 0.4046, 0.703, 0], ["O", "2e", 0, 0, 0.25], ["O", "8k", 0.1891, 0.6064, 0.2415]], "relaxed_in": "r²SCAN", "starting_structure": "a guess, made by putting other elements into another crystal's structure, and relaxing or resizing it with learned potentials"}, "values": {"bulk_modulus_GPa": 158, "shear_modulus_GPa": 49.9, "young_modulus_GPa": 136, "poisson_ratio": 0.36, "elastically_stable": true, "elastic_constants_GPa": {"C11": 230, "C12": 109, "C13": 105, "C33": 343, "C44": 31.2, "C66": 75.0, "C16": 43.0}, "density_g_per_cm3": 6.97, "hydrostatic_bulk_modulus_GPa": 156, "bulk_modulus_bounds_GPa": [156, 160], "shear_modulus_bounds_GPa": [40.1, 59.8], "universal_anisotropy_index": 2.5, "bulk_over_shear_modulus": 3.16, "young_moduli_along_x_y_z_GPa": [114, 114, 278], "linear_compressibilities_along_x_y_z_per_TPa": [2.53, 2.53, 1.38], "longitudinal_sound_speed_km_per_s": 5.67, "transverse_sound_speed_km_per_s": 2.68, "mean_sound_speed_km_per_s": 3.01, "debye_temperature_K": 387, "minimum_lattice_thermal_conductivity_W_per_m_K": 1.1}, "ground_state": {"method": "r²SCAN", "program": "dft", "energy_above_hull_meV_per_atom": 3, "magnetic_order": "none"}, "notes_on_the_results": {"notes": ["The crystal is so anisotropic that its polycrystal's shear modulus, and what follows from that, is only a rough guide."]}, "run_times": {"this_property": ["r²SCAN relaxation in a fixed cell for the elastic constants, 5 runs (18 atoms, 96 k-points): from 9 s (3 steps) to 24 s (5 steps) on 16 vCPUs (AMD EPYC), summing to 86 s."]}}